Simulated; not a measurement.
{"series": "Interstitials diffusing along the coincidence interface of RuAl(110) with hcp Co(0001)", "what_changes": "the moving element", "about": "These values are gathered from the members' own records, and the series may have further members that aren't given here. A pair of members is compared in the methods that have both. The methods disagree on it if two put it in opposite orders, each by more than any stated margin, and it's otherwise too close to tell if one is within that margin. Signs are counted likewise. A percentage is null where the mean size is within the margin. Agreement between methods doesn't show that they're right.", "quantities": [{"quantity": "migration barrier in the easiest direction, in eV", "methods_and_checks": ["Each migration barrier counts from the lowest state in its own cell, so an interface that binds the mover can have a higher one than the crystal and still carry more. A migration barrier leaves out the cost of forming the defect. Antisites weren't sought beside a guest, while one of the host's own defects stands for any small group that was found with that atom less or more. Guests weren't tried inside the liner or cap. This sort missed its lab check, of activation energies along wires' interfaces. Differences between liners or caps were off by 0.39 eV, or 128% of their measured size. Real liners and caps are often amorphous, and ours are crystals."], "members": [{"member": "the Al interstitial"}, {"member": "the Ru interstitial"}]}, {"quantity": "segregation energy of the lowest state, in eV (negative where it's bound)"}, {"quantity": "migration barrier in the easiest direction less the perfect crystal's, in eV", "methods_and_checks": ["Each migration barrier counts from the lowest state in its own cell, so an interface that binds the mover can have a higher one than the crystal and still carry more. A migration barrier leaves out the cost of forming the defect. Antisites weren't sought beside a guest, while one of the host's own defects stands for any small group that was found with that atom less or more. Guests weren't tried inside the liner or cap. This sort missed its lab check, of activation energies along wires' interfaces. Differences between liners or caps were off by 0.39 eV, or 128% of their measured size. Real liners and caps are often amorphous, and ours are crystals."], "members": [{"member": "the Al interstitial"}, {"member": "the Ru interstitial"}]}, {"quantity": "activation energy of that mover's dilute flux in the easiest direction less the perfect crystal's, in eV (with the segregation energy counted)"}]}